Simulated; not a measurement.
{"material": "P-3m1 Ta₂C(01-11) on Pm-3m Mg₃NF₃(100)", "family": "metals on semiconductors and insulators", "design": {"substrate": "Mg3NF3", "film": "Ta2C", "fit": 1}, "method": "One abrupt interface between two stoichiometric slabs in vacuum, at 0 K, with the film strained to the substrate. Indices are on the axes of each space group's standard setting. Each crystal was relaxed beforehand in r²SCAN+rVV10 in VASP. The learned potential PET-MAD ranked its faces and endings, and with D3 chose the arrangement, and but for magnetic metals and some other magnets set the film's thinning and inner displacements and each slab's far face, which DFT holds as they are. r²SCAN+rVV10 in our DFT code (PAW, 480 eV, dipole correction) relaxed up to 6 Å on each side of the interface, and the same atoms of each slab alone, for up to three pairs of endings. The values are those of the pair with the highest work of separation less the cost of its two cuts, which is the potential's less what the bare slabs gain in DFT. Band edges are those of the unstrained bulk crystals in HSE06, plus any spin–orbit shift from r²SCAN in VASP, lined up by the atoms' potentials in each slab's middle, and followed to the interface along any field there.", "check_against_measurements": {"summary": "The barriers were compared with published measurements on 249 pairs, whatever face was measured and with a pair's two barriers related by its measured gap, and were 0.45 eV off for electrons and 0.53 for holes (root mean square), with the largest misses on wide gaps. Their differences between two substrates under one metal beat predicting none, though for electrons only narrowly without the gaps of over 5 eV, but those between two metals on one substrate didn't: they were 0.44 eV off against 0.38, though 70% of those measured at 0.2 eV or more had the right sign. The works were compared with those of 62 pairs, mostly from liquid drops on ceramics or glass and then raised by 28% (the median by which the solid metals' calculated surface energies exceed their liquids' measured surface tensions), and were 0.76 J/m² too high on average, most of all on nitrides, SiC and diamond, and their differences were worse than predicting none (1.04 against 0.54 J/m²). The dipole is unchecked. Where two metals' barriers were calculated to differ by 0.65 eV or more, the measured difference was typically a third of that, so a ranking of metals is the calculation's, and may not hold in real contacts. The 25 electron barriers that were calculated at 0.6 eV or less, with 1.5 eV or more for holes, were 0.5 eV too low on average. About a fifth of the library was added after this comparison: most of its magnets, ordered alloys and semimetals, every crystal of over 24 atoms, and those with Pr, Nd or a noble gas. Eleven electron barriers with those metals, seven of them Cr's, were then 0.77 eV off, or 0.43 without Cr on BN, which was 2.2 eV too low. Three more were stopped unfinished.", "properties": {"electron barrier": {"bar": "missed, with an error in a change of substrate of 0.63 eV, against a bar of 0.40 and 1.31 for predicting no change", "least_change_taken_as_resolved": "0.65 eV"}, "hole barrier": {"bar": "missed, with an error in a change of substrate of 0.80 eV, against a bar of 0.40 and 1.71 for predicting no change", "least_change_taken_as_resolved": "0.8 eV"}}, "failed": {"a barrier's change between two metals on one substrate": "an error of 0.44 eV, against a bar of 0.40 and 0.38 for predicting no change", "work of separation": "an error in a change of 1.04 J/m², against a bar of 0.45 and 0.54 for predicting no change"}}, "known_limit": "Against measurements of liquid metals on crystals with a gap, this method's works of separation did worse than predicting no change. They are those of ideal, clean faces, and can be many times the measured ones, above all on diamond, SiC and nitrides.", "warnings": ["Nothing tests how far the two crystals would react in time, or whether this interface could be grown. Other faces, endings or oxygen contents can give very different values."], "substrate": {"formula": "Mg3NF3", "space_group": "Pm-3m", "lattice_lengths_A": [4.181, 4.181, 4.181], "face": "(100)", "cells_in_the_ending": 1, "outer_planes_before_relaxing": "Mg₂NF, MgF₂ at 2.1 Å", "on_the_relaxed_bare_face": "each element's outermost atom lies at a depth of 0.0 Å for F, 0.2 Å for Mg and 0.2 Å for N", "hse06_gap_eV": 5.48, "r2scan_rvv10_gap_without_spin_orbit_coupling_eV": 4.52, "spin_orbit_coupling_included": false, "bare_ionisation_energy_eV": 6.04, "bare_electron_affinity_eV": 0.55}, "film": {"formula": "Ta2C", "space_group": "P-3m1", "lattice_lengths_A": [3.103, 3.103, 4.935], "face": "(01-11)", "cells_in_the_ending": 1, "outer_planes_before_relaxing": "TaC, Ta at 0.4 Å, TaC at 2.5 Å, Ta at 2.7 Å", "on_the_relaxed_bare_face": "each element's outermost atom lies at a depth of 0.0 Å for C and 0.1 Å for Ta", "note": "The lattice lengths are the unstrained crystal's, and the bare levels the strained film's.", "bare_work_function_eV": 4.52}, "fit": "3 cells of Ta₂C(01-11) on 3 of Mg₃NF₃(100), with [11-2-3] along [011], in 52.4 Å² and 150 atoms; the film is strained by +3.0% and −2.6% in the plane and −0.2% along its normal", "values": {"electron_barrier_eV": 2.3, "hole_barrier_eV": 3.19, "work_of_separation_J_per_m2": 1.44, "shortest_distance_across_A": 2.06, "interface_dipole_eV": 1.67}, "standard_errors": {}, "definitions": {"electron_barrier_eV": "The substrate's conduction edge less the Fermi level.", "hole_barrier_eV": "The Fermi level less the substrate's valence edge.", "work_of_separation_J_per_m2": "The energy to part the interface into two relaxed slabs, with the film still strained.", "shortest_distance_across_A": "The shortest distance between an atom of the substrate and one of the film.", "interface_dipole_eV": "How far joining raises the film's levels against the substrate's, from where a common vacuum level puts them."}, "search": ["the learned potential PET-MAD, with D3's dispersion, relaxed 32 placings of 2 pairs of endings, and has a work of separation of 1.74 J/m² for this one", "Mg₃NF₃ ends, before relaxing and in one cell of its face, in Mg₂NF, MgF₂ at 2.1 Å", "Ta₂C ends, before relaxing and in one cell of its face, in TaC, Ta at 0.4 Å, TaC at 2.5 Å, Ta at 2.7 Å"], "other_endings": ["in the same DFT with Mg₃NF₃ ending in MgF₂, Mg₂NF at 2.1 Å, which ranks 0.53 J/m² behind: electron barrier 2.82 eV, hole barrier 2.67 eV, dipole +1.87 eV and work of separation 0.91 J/m², with a bare ionisation energy of 5.32 eV for Mg₃NF₃ and Ta–F nearest across (its joined cell's furthest atom, of F, moved 0.60 Å)"], "bonding": "shortest distance across 2.06 Å (Ta–N, the film's atom first); contacts within 1.17 times their covalent radii and 0.7 Å of both atoms' shortest: Ta–N 3.8 per nm² at 2.06–2.78 Å, C–Mg 3.8 per nm² at 2.36–2.52 Å, Ta–Mg 17.2 per nm² at 2.92–3.55 Å", "structure": {"cell_A": [[4.181, 4.181, 0.0], [-8.362, 4.181, 0.0], [0.0, 0.0, 44.8]], "symbols": "Mg F F Mg Mg N F Mg F F Mg Mg N F Mg F F Mg Mg N F Mg F F Mg Mg N F Mg F F Mg Mg N F Mg F F Mg Mg N F Mg F F Mg Mg N F Mg F F Mg Mg N F Mg F F Mg Mg N F Mg F F Mg Mg N F Mg F F Mg Mg N F Mg F F Mg Mg N F Mg F F Mg Mg N F Mg F F Mg Mg N F Mg F F Mg Mg N F Ta C Ta Ta C Ta Ta C Ta Ta C Ta Ta C Ta Ta C Ta Ta C Ta Ta C Ta Ta C Ta Ta C Ta Ta C Ta Ta C Ta Ta C Ta Ta C Ta Ta C Ta", "substrate_atoms": 105, "positions_from_the_learned_potential_A": [[-2.09, 6.27, 7.03], [-2.1, 4.18, 6.96], [-4.19, 6.27, 6.96], [-4.18, 6.27, 9.06], [-2.1, 4.18, 9.06], [-2.09, 6.27, 9.08], [-4.18, 4.18, 9.1], [-2.09, 6.27, 11.18], [-2.09, 4.18, 11.18], [-4.18, 6.27, 11.18], [-4.18, 6.27, 13.27], [-2.09, 4.18, 13.27], [-2.09, 6.27, 13.27], [-4.18, 4.18, 13.27], [-2.09, 6.27, 15.36], [-2.09, 4.18, 15.36], [-4.18, 6.27, 15.36], [-4.18, 6.27, 17.45], [-2.09, 4.18, 17.45], [-2.09, 6.27, 17.45], [-4.18, 4.18, 17.45], [-2.09, 6.27, 19.54], [-2.09, 4.18, 19.54], [-4.18, 6.27, 19.54], [-4.18, 6.27, 21.63], [-2.08, 4.18, 21.63], [-2.09, 6.27, 21.65], [-4.18, 4.18, 21.67], [-2.1, 6.25, 23.74], [-2.04, 4.2, 23.76], [-4.19, 6.24, 23.79], [-4.2, 6.13, 25.99], [-1.97, 4.19, 25.86], [-2.06, 6.29, 25.94], [-4.19, 4.21, 25.56], [2.09, 2.09, 7.03], [-6.28, 4.18, 6.96], [-0.0, 2.09, 6.96], [-0.0, 2.09, 9.06], [-6.28, 4.18, 9.06], [2.09, 2.09, 9.08], [4.18, 4.18, 9.1], [2.09, 2.09, 11.18], [-6.28, 4.18, 11.18], [-0.0, 2.09, 11.18], [-0.0, 2.09, 13.27], [-6.27, 4.18, 13.27], [2.09, 2.09, 13.27], [0.0, 0.0, 13.27], [2.09, 2.09, 15.36], [-6.27, 4.18, 15.36], [-0.0, 2.09, 15.36], [-0.0, 2.09, 17.45], [-6.27, 4.18, 17.45], [2.09, 2.09, 17.45], [0.0, 0.0, 17.45], [2.09, 2.09, 19.54], [-6.27, 4.18, 19.54], [-0.0, 2.09, 19.54], [0.0, 2.09, 21.62], [-6.27, 4.18, 21.63], [-6.26, 6.27, 21.64], [0.0, 0.0, 21.67], [2.12, 2.13, 23.71], [-6.32, 4.19, 23.75], [0.03, 2.1, 23.71], [-0.06, 2.16, 25.7], [-6.48, 4.16, 25.75], [1.96, 2.07, 25.89], [-4.28, 8.19, 25.58], [-2.09, 2.09, 7.03], [2.08, 4.18, 6.96], [-0.0, 6.27, 6.96], [-0.0, 6.27, 9.06], [2.09, 4.18, 9.06], [-2.09, 2.09, 9.08], [-0.0, 4.18, 9.1], [-2.09, 2.09, 11.18], [2.09, 4.18, 11.18], [-0.0, 6.27, 11.18], [-4.18, 2.09, 13.27], [2.09, 4.18, 13.27], [-2.09, 2.09, 13.27], [-0.0, 4.18, 13.27], [-2.09, 2.09, 15.36], [2.09, 4.18, 15.36], [-4.18, 2.09, 15.36], [-4.18, 2.09, 17.45], [2.09, 4.18, 17.45], [-2.09, 2.09, 17.45], [-0.0, 4.18, 17.45], [-2.09, 2.09, 19.54], [2.09, 4.18, 19.54], [-4.18, 2.09, 19.54], [-4.18, 2.1, 21.63], [2.09, 4.18, 21.62], [-2.09, 2.09, 21.64], [0.0, 4.18, 21.65], [-2.11, 2.08, 23.71], [2.08, 4.17, 23.76], [-4.18, 2.12, 23.75], [-4.11, 2.24, 25.86], [2.13, 4.24, 25.92], [-2.02, 2.12, 25.81], [0.07, 4.32, 25.67], [-3.74, 5.9, 37.78], [-4.33, 3.86, 37.84], [-0.77, 5.99, 37.54], [-4.22, 3.95, 35.52], [-0.69, 6.04, 35.42], [-2.74, 6.75, 35.25], [-0.49, 6.13, 33.23], [-2.53, 6.82, 33.05], [-3.18, 4.72, 32.88], [-2.31, 6.92, 30.88], [-2.98, 4.8, 30.7], [-3.6, 2.68, 30.54], [-2.82, 4.86, 28.62], [-3.54, 2.7, 28.29], [-5.49, 3.4, 28.32], [3.23, 4.51, 37.78], [-5.72, 6.64, 37.84], [-6.34, 4.59, 37.54], [-5.61, 6.73, 35.52], [-6.26, 4.65, 35.42], [0.05, 1.17, 35.25], [-6.06, 4.74, 33.23], [0.26, 1.25, 33.05], [-4.57, 7.51, 32.88], [0.46, 1.36, 30.85], [-4.36, 7.6, 30.71], [-5.02, 5.49, 30.55], [-4.22, 7.72, 28.63], [-4.76, 5.56, 28.31], [1.65, 2.03, 27.97], [-2.34, 3.11, 37.78], [1.24, 5.25, 37.84], [0.63, 3.2, 37.54], [1.36, 5.34, 35.52], [0.71, 3.25, 35.42], [-1.34, 3.96, 35.25], [0.91, 3.35, 33.23], [-1.14, 4.03, 33.05], [-1.79, 1.93, 32.88], [-0.94, 4.09, 30.88], [-1.58, 2.0, 30.65], [1.95, 4.09, 30.52], [-1.48, 2.11, 28.36], [2.13, 4.14, 28.25], [0.11, 4.74, 28.38]], "relaxed_positions_A": [[-2.09, 6.27, 7.03], [-2.1, 4.18, 6.96], [-4.19, 6.27, 6.96], [-4.18, 6.27, 9.06], [-2.1, 4.18, 9.06], [-2.09, 6.27, 9.08], [-4.18, 4.18, 9.1], [-2.09, 6.27, 11.18], [-2.09, 4.18, 11.18], [-4.18, 6.27, 11.18], [-4.18, 6.27, 13.27], [-2.09, 4.18, 13.27], [-2.09, 6.27, 13.27], [-4.18, 4.18, 13.27], [-2.09, 6.27, 15.36], [-2.09, 4.18, 15.36], [-4.18, 6.27, 15.36], [-4.18, 6.27, 17.45], [-2.09, 4.18, 17.45], [-2.09, 6.27, 17.45], [-4.18, 4.18, 17.45], [-2.09, 6.27, 19.54], [-2.09, 4.18, 19.54], [-4.18, 6.27, 19.54], [-4.18, 6.27, 21.65], [-2.09, 4.18, 21.65], [-2.1, 6.27, 21.65], [-4.18, 4.18, 21.64], [-2.1, 6.24, 23.75], [-2.06, 4.19, 23.74], [-4.21, 6.23, 23.78], [-4.19, 6.14, 25.99], [-1.98, 4.18, 25.91], [-2.08, 6.28, 25.88], [-4.22, 4.2, 25.64], [2.09, 2.09, 7.03], [-6.28, 4.18, 6.96], [-0.0, 2.09, 6.96], [-0.0, 2.09, 9.06], [-6.28, 4.18, 9.06], [2.09, 2.09, 9.08], [4.18, 4.18, 9.1], [2.09, 2.09, 11.18], [-6.28, 4.18, 11.18], [-0.0, 2.09, 11.18], [0.0, 2.09, 13.27], [-6.27, 4.18, 13.27], [2.09, 2.09, 13.27], [0.0, 0.0, 13.27], [2.09, 2.09, 15.36], [-6.27, 4.18, 15.36], [0.0, 2.09, 15.36], [0.0, 2.09, 17.45], [-6.27, 4.18, 17.45], [2.09, 2.09, 17.45], [0.0, 0.0, 17.45], [2.09, 2.09, 19.54], [-6.27, 4.18, 19.54], [0.0, 2.09, 19.54], [0.0, 2.09, 21.64], [-6.28, 4.18, 21.65], [-6.27, 6.27, 21.64], [-0.0, 0.0, 21.65], [2.11, 2.12, 23.73], [-6.32, 4.21, 23.75], [0.04, 2.11, 23.72], [-0.08, 2.17, 25.74], [-6.47, 4.14, 25.78], [1.97, 2.07, 25.93], [-4.28, 8.2, 25.61], [-2.09, 2.09, 7.03], [2.08, 4.18, 6.96], [-0.0, 6.27, 6.96], [-0.0, 6.27, 9.06], [2.09, 4.18, 9.06], [-2.09, 2.09, 9.08], [-0.0, 4.18, 9.1], [-2.09, 2.09, 11.18], [2.09, 4.18, 11.18], [-0.0, 6.27, 11.18], [-4.18, 2.09, 13.27], [2.09, 4.18, 13.27], [-2.09, 2.09, 13.27], [0.0, 4.18, 13.27], [-2.09, 2.09, 15.36], [2.09, 4.18, 15.36], [-4.18, 2.09, 15.36], [-4.18, 2.09, 17.45], [2.09, 4.18, 17.45], [-2.09, 2.09, 17.45], [0.0, 4.18, 17.45], [-2.09, 2.09, 19.54], [2.09, 4.18, 19.54], [-4.18, 2.09, 19.54], [-4.19, 2.1, 21.64], [2.09, 4.18, 21.64], [-2.09, 2.09, 21.64], [-0.0, 4.18, 21.63], [-2.12, 2.08, 23.72], [2.08, 4.16, 23.75], [-4.19, 2.12, 23.73], [-4.13, 2.2, 25.86], [2.12, 4.26, 25.96], [-2.05, 2.12, 25.79], [0.07, 4.3, 25.71], [-3.68, 5.81, 37.89], [-4.28, 3.77, 37.95], [-0.71, 5.9, 37.65], [-4.16, 3.86, 35.63], [-0.63, 5.95, 35.53], [-2.68, 6.66, 35.36], [-0.43, 6.04, 33.34], [-2.48, 6.73, 33.16], [-3.12, 4.63, 32.99], [-2.26, 6.84, 31.0], [-2.94, 4.73, 30.84], [-3.56, 2.61, 30.65], [-2.76, 4.8, 28.75], [-3.47, 2.69, 28.37], [-5.43, 3.41, 28.41], [3.29, 4.42, 37.89], [-5.67, 6.55, 37.95], [-6.29, 4.5, 37.65], [-5.56, 6.64, 35.63], [-6.21, 4.56, 35.53], [0.11, 1.08, 35.36], [-6.01, 4.65, 33.34], [0.31, 1.16, 33.16], [-4.52, 7.42, 32.99], [0.51, 1.29, 30.97], [-4.31, 7.52, 30.83], [-4.98, 5.43, 30.64], [-4.15, 7.67, 28.74], [-4.7, 5.55, 28.38], [1.71, 2.03, 27.98], [-2.29, 3.02, 37.89], [1.3, 5.16, 37.95], [0.68, 3.11, 37.65], [1.41, 5.25, 35.63], [0.76, 3.16, 35.53], [-1.29, 3.87, 35.36], [0.96, 3.26, 33.34], [-1.08, 3.94, 33.16], [-1.73, 1.84, 32.99], [-0.88, 4.02, 31.01], [-1.53, 1.94, 30.76], [2.01, 4.01, 30.61], [-1.43, 2.06, 28.5], [2.2, 4.13, 28.32], [0.15, 4.75, 28.52]], "largest_force_eV_per_A": 0.062}, "run_times": ["structure search with the learned potential PET-MAD and D3 (150 atoms): 280 s on 16 vCPUs (AMD EPYC).", "r²SCAN+rVV10 potentials and edges of a bulk crystal in our DFT code (7 atoms): 17 s on 16 vCPUs (Intel Xeon).", "HSE06 band edges of a bulk crystal in our DFT code (7 atoms): 4 s on 16 vCPUs (Intel Xeon).", "r²SCAN+rVV10 relaxation of a slab in our DFT code, 5 runs (45 to 150 atoms): 42 to 765 s each on 16 vCPUs (AMD EPYC, Intel Xeon).", "r²SCAN+rVV10 single point of a slab in our DFT code, 5 runs (45 to 150 atoms): 58 to 529 s each on 16 vCPUs (Intel Xeon)."]}